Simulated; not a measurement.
{"property": "how strain changes a point defect's energies", "host": "α-Al2O3", "formula": "Al2O3", "defect": "Y on a site of Al paired with Zn on a site of Al", "symbol": "Y_Al–Zn_Al", "method": "Plane-wave PAW DFT, in a supercell of 190 sites with one k-point away from Γ, Gaussian smearing of 0.01 eV and no symmetry, at 0 K and without vibrations, dispersion or spin–orbit coupling. Each charge starts from its own lowest site, structure and spin, which a search of many sites, rebonded shapes and random moves had found in r²SCAN and HSE06, without strain and with an older build. HSE06 relaxed the atoms to 0.005 eV/Å without strain, and to 0.01 at each strain of the series. DD-r²SCAN, r²SCAN and HSEsol each moved the atoms again, without strain. Each method has its own lattice and elastic constants, and its cutoff's middle is 510 eV in HSE06, 570 eV in DD-r²SCAN, 570 eV in r²SCAN and 570 eV in HSEsol. DD-r²SCAN is a dielectric-dependent global hybrid on r²SCAN, whose 32.2% of exact exchange is the inverse of r²SCAN's optical permittivity. G₀W₀ gives only the slope of the host's gap, on r²SCAN's orbitals and lattice and among 4×4×4 k-points. Each relaxed cell was searched for lower electronic states, with an open shell's net spin held. A strained one starts from the unstrained structure and magnetic order, so another form may come lower under strain. Dipoles come from the stress less the perfect supercell's, averaged over the defect's own symmetry. Charged formation energies have Kumagai and Oba's correction, with r²SCAN's static permittivity and its slope in the strain. Their dipoles take the band edge's own slope, in place of the program's estimated offset.", "known_error": "Against measurements, and as a share of their mean size, HSE06 missed the volumes of 12 dopants in Si, Ge, GaAs and diamond by 20% on average, the pressure shifts of 16 levels in Si, Ge, GaAs and InP by 19%, and the traceless dipoles of 6 defects in Si and diamond by 26%, with every clear sign right. Most of those levels' shifts are largely the band's own. No other host was checked, and so no oxide or nitride.", "definitions": "Strain and stress are positive in tension. The conventional cell's a lies along x and its b in the plane of x and y, and tensors are listed as xx, yy, zz, yz, xz and xy. The elastic dipole is minus the formation energy's slope in the strain, with the atoms' chemical potentials fixed. The relaxation volume is that energy's slope in the pressure, where 1 Å³ is 6.24 meV/GPa. It's the crystal's change of volume at a fixed number of sites. An atom's listed neighbours are only its nearest, and may leave out bonds that are over about a tenth longer. A charged defect's values depend on where its electrons go, and have the Fermi level tied to the valence band's top unless they name the conduction band. Where a strain splits either edge, dipoles and slopes take its mean, while the series takes the highest valence state and the lowest conduction one. Under biaxial strain the crystal is a film on the named plane with a free face, and under uniaxial stress a bar along the named direction with free sides, both by linear elasticity. Slopes are for the printed orientation under each equivalent plane or direction. The series takes at each sign the one that lowers the energy most, as if the defect could turn. Each charge is oriented and turned by itself, so the difference of two charges' printed slopes needn't be a level's. The values hold only for the printed form and its copies under the host's symmetry. Any form on an unlike site or along an unlike bond wasn't strained, though it can lie close in energy and have slopes of the other sign.", "notes": ["By the search it can also take the charge +2, at which it wasn't strained.", "All the methods share a supercell and k-point that needn't have the host's symmetry. Where an unpaired electron has nearly equal orbitals to choose from, that can pick one or turn the dipole.", "r²SCAN has no value for the charge 0, since its spin was shared out differently."], "host_crystal": {"space_group": "R-3c", "a_b_c_Å": {"HSE06": [4.753, 4.753, 12.98], "DD-r²SCAN": [4.719, 4.719, 12.89], "r²SCAN": [4.759, 4.759, 12.996], "HSEsol": [4.73, 4.73, 12.906]}, "volume_per_atom_Å3": {"HSE06": 8.46, "DD-r²SCAN": 8.29, "r²SCAN": 8.5, "HSEsol": 8.34}, "bulk_modulus_GPa": {"HSE06": 258, "DD-r²SCAN": 277, "r²SCAN": 255, "HSEsol": 266}, "elastic_constants_in_HSE06_GPa": {"C11": 500, "C12": 166, "C13": 121, "C14": 21, "C24": -21, "C33": 503, "C44": 150, "C56": 21, "C66": 167}, "band_gap_eV": {"HSE06": 8.17, "DD-r²SCAN": 10.51, "r²SCAN": 7.15, "HSEsol": 8.29}, "gap_under_pressure_meV_per_GPa": {"HSE06": 51.3, "DD-r²SCAN": 50.2, "r²SCAN": 49.6, "HSEsol": 49.6, "G₀W₀": 56.8}, "dipole_to_add_per_unit_charge_for_the_conduction_band_in_HSE06_eV": [17.6, 17.6, 5.3, 0.0, 0.0, 0.0]}, "states": [{"charge": 1, "net_spin_μB": 2, "structure_in_HSE06": {"point_group_within_0.04_Å": "1", "in_words": "One Y has 3 O at 2.06 to 2.11 Å, 3 O at 2.28 to 2.33 Å and 3 Al at 2.92 to 2.97 Å, and lies 0.38 Å from a site of Al, which in the perfect crystal has 6 neighbours at a mean 1.91 Å. One Zn has 4 O at 1.87 to 2.04 Å, and lies 0.39 Å from a site of Al, which in the perfect crystal has 6 neighbours at a mean 1.91 Å. The host's other largest moves are O by 0.51 Å and O by 0.31 Å. The largest moments, in μB, are 0.68 on O, 0.62 on O and 0.23 on O.", "nearest_atoms_Å": ["Y -1.14 0.66 -1.09", "Zn 1.14 -0.66 1.09", "O 2.96 -0.74 1.53", "O 0.17 -2.18 1.63", "O 0.36 1.02 1.50", "O 0.06 -1.01 -0.60", "O -3.14 0.64 -0.59", "O -0.34 2.49 -0.58", "O -1.98 -0.57 -2.83", "O 0.34 0.68 -2.83", "O -1.91 2.04 -2.81", "O 2.04 -1.99 -0.82", "O 1.93 0.79 -0.79", "Al 1.24 -0.72 -2.08", "Al -3.63 -0.65 -1.97", "Al -1.21 0.73 -4.06"]}, "Bader_charges_and_volumes_in_HSE06": "Y +2.22 e and 10.9 Å³; Zn +1.37 e and 8.5 Å³; the perfect host's Al +2.59 e and 3.1 Å³; the perfect host's O -1.72 e and 12.0 Å³", "elastic_dipole_eV": {"HSE06": [30.5, 34.8, 28.7, 3.0, -0.7, 1.6], "DD-r²SCAN": [33.4, 38.2, 29.9, 3.1, -1.3, 1.9], "r²SCAN": [27.8, 30.0, 25.0, 1.2, 0.1, 0.5], "HSEsol": [29.7, 33.9, 27.6, 2.9, -0.6, 1.5]}, "relaxation_volume_Å3": {"HSE06": 19.4, "DD-r²SCAN": 19.5, "r²SCAN": 17.3, "HSEsol": 18.3}, "relaxation_volume_with_the_Fermi_level_at_the_conduction_band_Å3": {"HSE06": 27.6, "DD-r²SCAN": 27.6, "r²SCAN": 25.2, "HSEsol": 26.2}, "slopes_of_the_formation_energy": {"meV_per_%_of_biaxial_strain": {"(0 0 1)": {"HSE06": -514, "DD-r²SCAN": -571, "r²SCAN": -460, "HSEsol": -498}}, "meV_per_%_of_strain_under_uniaxial_stress": {"[1 0 0]": {"HSE06": -147, "DD-r²SCAN": -165, "r²SCAN": -146, "HSEsol": -143}, "[0 1 0]": {"HSE06": -177, "DD-r²SCAN": -196, "r²SCAN": -165, "HSEsol": -174}, "[1 1 0]": {"HSE06": -216, "DD-r²SCAN": -244, "r²SCAN": -176, "HSEsol": -209}}}}, {"charge": 0, "net_spin_μB": 1, "structure_in_HSE06": {"point_group_within_0.04_Å": "1", "in_words": "One Y has 3 O at 2.06 to 2.09 Å, 3 O at 2.28 to 2.34 Å and 4 Al at 2.87 to 2.99 Å, and lies 0.37 Å from a site of Al, which in the perfect crystal has 6 neighbours at a mean 1.91 Å. One Zn has 4 O at 1.89 to 2.05 Å and 1 O at 2.24 Å, and lies 0.26 Å from a site of Al, which in the perfect crystal has 6 neighbours at a mean 1.91 Å. The host's other largest moves are O by 0.48 Å and O by 0.31 Å. The largest moments, in μB, are 0.62 on O and 0.17 on O.", "nearest_atoms_Å": ["Y -1.16 0.65 -1.04", "Zn 1.16 -0.65 1.04", "O 2.95 -0.79 1.64", "O 0.33 0.99 1.58", "O 0.16 -2.18 1.69", "O -0.04 -1.06 -0.57", "O -0.35 2.48 -0.52", "O -3.16 0.62 -0.52", "O 1.87 0.65 -0.64", "O 0.30 0.67 -2.79", "O -2.01 -0.58 -2.76", "O -1.94 2.04 -2.75", "O 2.03 -2.04 -0.73", "Al 1.22 -0.68 -1.93", "Al -3.65 -0.67 -1.90", "Al -1.22 0.71 -3.99", "Al -1.22 3.51 -1.89"]}, "Bader_charges_and_volumes_in_HSE06": "Y +2.21 e and 10.9 Å³; Zn +1.38 e and 8.2 Å³", "elastic_dipole_eV": {"HSE06": [30.7, 34.5, 21.7, 0.6, -0.3, 2.1], "DD-r²SCAN": [33.3, 37.3, 22.4, 1.0, 0.0, 1.9], "HSEsol": [30.0, 34.0, 20.7, 0.6, -0.4, 2.2]}, "relaxation_volume_Å3": {"HSE06": 17.9, "DD-r²SCAN": 17.8, "HSEsol": 16.8}, "slopes_of_the_formation_energy": {"meV_per_%_of_biaxial_strain": {"(0 0 1)": {"HSE06": -548, "DD-r²SCAN": -598, "HSEsol": -536}}, "meV_per_%_of_strain_under_uniaxial_stress": {"[1 0 0]": {"HSE06": -166, "DD-r²SCAN": -183, "HSEsol": -162}, "[0 1 0]": {"HSE06": -181, "DD-r²SCAN": -203, "HSEsol": -177}, "[1 1 0]": {"HSE06": -230, "DD-r²SCAN": -247, "HSEsol": -228}}}}, {"charge": -1, "net_spin_μB": 0, "structure_in_HSE06": {"point_group_within_0.1_Å": "1", "in_words": "One Zn has 3 O at 1.91 to 1.94 Å and 3 O at 2.17 to 2.23 Å, and lies 0.22 Å from a site of Al, which in the perfect crystal has 6 neighbours at a mean 1.91 Å. One Y has 6 O at 2.03 to 2.31 Å, 1 Zn at 2.88 Å and 2 Al at 2.90 to 2.94 Å, and lies 0.27 Å from a site of Al, which in the perfect crystal has 6 neighbours at a mean 1.91 Å. The host's other largest moves are O by 0.35 Å and O by 0.32 Å.", "nearest_atoms_Å": ["Y 1.17 0.69 0.48", "Zn -1.17 -0.69 -0.47", "O -2.95 -0.53 -1.14", "O -0.34 -2.29 -1.14", "O -0.20 0.81 -1.25", "O 0.21 -0.96 1.18", "O 0.36 2.49 1.10", "O 3.16 0.60 1.10", "O -1.88 0.65 1.12", "O -1.96 -2.02 1.14", "O 2.05 -0.58 -1.18", "O 2.00 2.08 -1.18", "Al 1.24 0.75 -2.42", "Al 1.23 3.52 -0.29"]}, "Bader_charges_and_volumes_in_HSE06": "Zn +1.37 e and 8.0 Å³; Y +2.21 e and 10.7 Å³", "elastic_dipole_eV": {"HSE06": [35.3, 39.0, 20.8, -2.0, -0.5, -0.9], "DD-r²SCAN": [37.5, 41.5, 21.5, -2.0, -0.5, -1.0], "r²SCAN": [34.8, 38.8, 19.8, -2.0, -0.5, -0.9], "HSEsol": [35.0, 38.8, 19.6, -1.9, -0.5, -0.8]}, "relaxation_volume_Å3": {"HSE06": 19.5, "DD-r²SCAN": 19.2, "r²SCAN": 19.3, "HSEsol": 18.5}, "relaxation_volume_with_the_Fermi_level_at_the_conduction_band_Å3": {"HSE06": 11.3, "DD-r²SCAN": 11.1, "r²SCAN": 11.4, "HSEsol": 10.6}, "slopes_of_the_formation_energy": {"meV_per_%_of_biaxial_strain": {"(0 0 1)": {"HSE06": -642, "DD-r²SCAN": -686, "r²SCAN": -643, "HSEsol": -639}}, "meV_per_%_of_strain_under_uniaxial_stress": {"[1 0 0]": {"HSE06": -204, "DD-r²SCAN": -220, "r²SCAN": -205, "HSEsol": -204}, "[0 1 0]": {"HSE06": -244, "DD-r²SCAN": -263, "r²SCAN": -247, "HSEsol": -244}, "[1 1 0]": {"HSE06": -226, "DD-r²SCAN": -243, "r²SCAN": -229, "HSEsol": -227}}}}], "levels": [{"transition": "(+1/0)", "above_the_valence_band_eV": {"HSE06": 0.68, "DD-r²SCAN": 1.67, "HSEsol": 0.62}, "growth_of_its_distance_from_the_valence_band_meV_per_GPa": {"HSE06": -10, "DD-r²SCAN": -11, "HSEsol": -9}, "growth_of_its_distance_from_the_conduction_band_meV_per_GPa": {"HSE06": 61, "DD-r²SCAN": 61, "HSEsol": 58}}, {"transition": "(0/-1)", "notes": ["These charges' lowest forms are different centres, on unlike sites, along unlike axes or with their parts exchanged. So this level and its shifts hold only if the defect can move from one to the other."], "above_the_valence_band_eV": {"HSE06": 1.27, "DD-r²SCAN": 2.3, "HSEsol": 1.28}, "growth_of_its_distance_from_the_valence_band_meV_per_GPa": {"HSE06": 10, "DD-r²SCAN": 8, "HSEsol": 10}, "growth_of_its_distance_from_the_conduction_band_meV_per_GPa": {"HSE06": 41, "DD-r²SCAN": 42, "HSEsol": 39}}], "agreement_of_the_methods": "Each of the defect's volumes and slopes has 3 to 4 methods. Of the 21 that aren't close to zero, they agree on every sign, and their range is a median 9% of the largest size. They differ on the order of the charges' volumes.", "series_in_HSE06": {"hydrostatic_pressure": {"volume_change_%": [-1.5, 0.0, 1.5], "pressure_GPa": [3.99, 0.0, -3.74], "band_gap_eV": [8.369, 8.17, 7.973], "charge_+1": {"change_in_formation_energy_meV": [470, 0, -465], "the_same_at_the_conduction_band_meV": [669, 0, -662], "mean_distance_from_Y_to_its_5_nearest_O_Å": [2.154, 2.162, 2.169], "mean_distance_from_Zn_to_its_4_nearest_O_Å": [1.915, 1.924, 1.934]}, "charge_0": {"change_in_formation_energy_meV": [433, 0, -428], "mean_distance_from_Y_to_its_5_nearest_O_Å": [2.151, 2.158, 2.165], "mean_distance_from_Zn_to_its_4_nearest_O_Å": [1.941, 1.95, 1.959]}, "charge_-1": {"change_in_formation_energy_meV": [474, 0, -466], "mean_distance_from_Zn_to_its_3_nearest_O_Å": [1.916, 1.926, 1.936], "mean_distance_from_Y_to_its_5_nearest_O_Å": [2.125, 2.133, 2.141]}, "(+1/0)_above_the_valence_band_eV": [0.639, 0.676, 0.713], "(0/-1)_between_different_centres_above_the_valence_band_eV": [1.311, 1.27, 1.232]}, "biaxial_strain_on_(0 0 1)": {"strain_%": [-2.0, -1.0, 0.0, 1.0, 2.0], "stress_GPa": [-13.01, -6.29, 0.0, 5.88, 11.37], "volume_change_per_unit_strain": 1.52, "band_gap_eV": [8.594, 8.408, 8.17, 7.843, 7.519], "rise_of_the_valence_top_beyond_its_mean_slope_meV": [222, 88, 0, -2, -6], "charge_+1": {"change_in_formation_energy_meV": [1245, 601, 0, -518, -1045], "the_same_at_the_conduction_band_meV": [1669, 839, 0, -845, -1696], "mean_distance_from_Y_to_its_5_nearest_O_Å": [2.135, 2.148, 2.162, 2.175, 2.188], "mean_distance_from_Zn_to_its_4_nearest_O_Å": [1.899, 1.912, 1.924, 1.937, 1.95]}, "charge_0": {"change_in_formation_energy_meV": [1099, 548, 0, -548, -1096], "mean_distance_from_Y_to_its_5_nearest_O_Å": [2.133, 2.145, 2.158, 2.17, 2.183], "mean_distance_from_Zn_to_its_4_nearest_O_Å": [1.926, 1.938, 1.95, 1.963, 1.975]}, "charge_-1": {"change_in_formation_energy_meV": [1076, 558, 0, -636, -1260], "mean_distance_from_Zn_to_its_3_nearest_O_Å": [1.906, 1.916, 1.926, 1.937, 1.948], "mean_distance_from_Y_to_its_5_nearest_O_Å": [2.109, 2.12, 2.133, 2.145, 2.158]}, "(+1/0)_above_the_valence_band_eV": [0.53, 0.623, 0.676, 0.646, 0.625], "(0/-1)_between_different_centres_above_the_valence_band_eV": [1.247, 1.28, 1.27, 1.182, 1.106]}, "uniaxial_stress_along_[1 0 0]_unless_another_is_named": {"strain_%": [-1.0, 0.0, 1.0], "stress_GPa": [-4.3, 0.0, 4.23], "volume_change_per_unit_strain": 0.53, "band_gap_eV": [8.242, 8.17, 8.053], "rise_of_the_valence_top_beyond_its_mean_slope_meV": [40, 0, 0], "charge_+1": {"direction": ["[1 0 0]", null, "[1 1 0]"], "change_in_formation_energy_meV": [185, 0, -221], "the_same_at_the_conduction_band_meV": [257, 0, -338], "mean_distance_from_Y_to_its_5_nearest_O_Å": [2.158, 2.162, 2.169], "mean_distance_from_Zn_to_its_4_nearest_O_Å": [1.92, 1.924, 1.929]}, "charge_0": {"direction": ["[1 0 0]", null, "[1 1 0]"], "change_in_formation_energy_meV": [161, 0, -231], "mean_distance_from_Y_to_its_5_nearest_O_Å": [2.155, 2.158, 2.165], "mean_distance_from_Zn_to_its_4_nearest_O_Å": [1.945, 1.95, 1.952]}, "charge_-1": {"direction": ["[1 0 0]", null, "[0 1 0]"], "change_in_formation_energy_meV": [162, 0, -246], "mean_distance_from_Zn_to_its_3_nearest_O_Å": [1.922, 1.926, 1.93], "mean_distance_from_Y_to_its_5_nearest_O_Å": [2.129, 2.133, 2.139]}, "(+1/0)_above_the_valence_band_eV": [0.652, 0.676, 0.666], "(0/-1)_between_different_centres_above_the_valence_band_eV": [1.272, 1.27, 1.255]}}, "run_times": ["HSE06 relaxation and search for lower states of the perfect supercell, in the DFT code (190 atoms): 35 s on one H200.", "HSE06 relaxation and search for lower states, in the DFT code, 3 runs (190 atoms): 28 to 36 s each on one H100.", "HSE06 relaxations and searches for lower states under strain of the perfect supercell, in the DFT code (190 atoms): 43 s on one H100.", "HSE06 relaxations and searches for lower states under strain of the perfect supercell, in the DFT code, 4 runs (190 atoms): 38 to 74 s each on one H200.", "HSE06 relaxations and searches for lower states under strain, in the DFT code, 3 runs (190 atoms): 156 to 203 s each on one H100.", "DD-r²SCAN relaxation and search for lower states of the perfect supercell, in the DFT code (190 atoms): 36 s on one H200.", "DD-r²SCAN relaxation and search for lower states, in the DFT code, 3 runs (190 atoms): 44 to 62 s each on one H100.", "r²SCAN relaxation and search for lower states of the perfect supercell, in the DFT code (190 atoms): 118 s on 8 vCPUs (AMD EPYC).", "r²SCAN relaxation and search for lower states, in the DFT code, 3 runs (190 atoms): 228 to 810 s each on 8 vCPUs (AMD EPYC 9755).", "HSEsol relaxation and search for lower states of the perfect supercell, in the DFT code (190 atoms): 35 s on one H200.", "HSEsol relaxation and search for lower states, in the DFT code, 3 runs (190 atoms): 41 to 46 s each on one H100."]}